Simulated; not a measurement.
{"series": "The (110) films of MoSi2 (C11b), with F on the upper face", "what_changes": "the thickness", "about": "These values are gathered from the members' own records, and the series may have further members that aren't given here. A pair of members is compared in the methods that have both. The methods disagree on it if two put it in opposite orders, each by more than any stated margin, and it's otherwise too close to tell if one is within that margin. Signs are counted likewise. A percentage is null where the mean size is within the margin. Agreement between methods doesn't show that they're right.", "quantities": [{"quantity": "the ballistic conductance per area along [1-1-1], in 1/(fΩ m²)", "methods_and_checks": [{"for": ["0.68 nm, of Mo3FSi6", "1.13 nm, of Mo5FSi10", "1.81 nm, of Mo8FSi16"], "about": "Plane-wave DFT in VASP, for perfect, free-standing cuts through the crystal, relaxed in r²SCAN, and scaled to each other method's lattice. The cover has one atom in each repeat of the bare film, or 5.6 per nm². It's perfectly ordered, so it changes the bands but scatters nothing. Its atoms lie 4.5 Å apart, in rows that are 3.9 Å apart and run at 0° to [1-1-1] and 60° to [1-10]. Sizes are nominal. The ballistic conductance counts the open channels at 300 K, and isn't a resistivity. It hasn't been checked against measurements."}, {"for": ["2.94 nm, of Mo13FSi26"], "about": "Plane-wave DFT in VASP, for perfect, free-standing cuts through the crystal, relaxed in r²SCAN, and scaled to each other method's lattice. The cover has one atom in each repeat of the bare film, or 5.6 per nm². It's perfectly ordered, so it changes the bands but scatters nothing. Its atoms lie 4.5 Å apart, in rows that are 3.9 Å apart and run at 60° to [1-1-1] and 60° to [1-10]. Sizes are nominal. The ballistic conductance counts the open channels at 300 K, and isn't a resistivity. It hasn't been checked against measurements."}], "members": [{"member": "0.68 nm, of Mo3FSi6", "r²SCAN": 0.478, "PBEsol": 0.553, "RPBE": 0.52}, {"member": "1.13 nm, of Mo5FSi10", "r²SCAN": 0.263, "PBEsol": 0.296, "RPBE": 0.281}, {"member": "1.81 nm, of Mo8FSi16", "r²SCAN": 0.235, "PBEsol": 0.266, "RPBE": 0.253}, {"member": "2.94 nm, of Mo13FSi26", "r²SCAN": 0.188, "PBEsol": 0.209, "RPBE": 0.199}], "agreement": {"margin": 0.004, "all methods": {"on_each_member's_sign": {"agree": 4, "disagree": 0}, "on_each_pair's_order": {"agree": 6, "disagree": 0}}, "PBEsol against r²SCAN": {"on_each_member's_sign": {"agree": 4, "disagree": 0}, "on_each_pair's_order": {"agree": 6, "disagree": 0}, "mean_difference": 0.04, "mean_absolute_difference_as_percent_of_the_mean_size": 13.7, "mean_absolute_difference_in_changes_between_members_as_percent_of_their_mean_size": 18.3}, "RPBE against r²SCAN": {"on_each_member's_sign": {"agree": 4, "disagree": 0}, "on_each_pair's_order": {"agree": 6, "disagree": 0}, "mean_difference": 0.0223, "mean_absolute_difference_as_percent_of_the_mean_size": 7.6, "mean_absolute_difference_in_changes_between_members_as_percent_of_their_mean_size": 10.4}}}, {"quantity": "the ballistic conductance per area along [1-10], in 1/(fΩ m²)", "methods_and_checks": [{"for": ["0.68 nm, of Mo3FSi6", "1.13 nm, of Mo5FSi10", "1.81 nm, of Mo8FSi16"], "about": "Plane-wave DFT in VASP, for perfect, free-standing cuts through the crystal, relaxed in r²SCAN, and scaled to each other method's lattice. The cover has one atom in each repeat of the bare film, or 5.6 per nm². It's perfectly ordered, so it changes the bands but scatters nothing. Its atoms lie 4.5 Å apart, in rows that are 3.9 Å apart and run at 0° to [1-1-1] and 60° to [1-10]. Sizes are nominal. The ballistic conductance counts the open channels at 300 K, and isn't a resistivity. It hasn't been checked against measurements."}, {"for": ["2.94 nm, of Mo13FSi26"], "about": "Plane-wave DFT in VASP, for perfect, free-standing cuts through the crystal, relaxed in r²SCAN, and scaled to each other method's lattice. The cover has one atom in each repeat of the bare film, or 5.6 per nm². It's perfectly ordered, so it changes the bands but scatters nothing. Its atoms lie 4.5 Å apart, in rows that are 3.9 Å apart and run at 60° to [1-1-1] and 60° to [1-10]. Sizes are nominal. The ballistic conductance counts the open channels at 300 K, and isn't a resistivity. It hasn't been checked against measurements."}], "members": [{"member": "0.68 nm, of Mo3FSi6", "r²SCAN": 0.425, "PBEsol": 0.504, "RPBE": 0.486}, {"member": "1.13 nm, of Mo5FSi10", "r²SCAN": 0.24, "PBEsol": 0.274, "RPBE": 0.254}, {"member": "1.81 nm, of Mo8FSi16", "r²SCAN": 0.225, "PBEsol": 0.267, "RPBE": 0.245}, {"member": "2.94 nm, of Mo13FSi26", "r²SCAN": 0.196, "PBEsol": 0.22, "RPBE": 0.205}], "agreement": {"margin": 0.003, "all methods": {"on_each_member's_sign": {"agree": 4, "disagree": 0}, "on_each_pair's_order": {"agree": 6, "disagree": 0}}, "PBEsol against r²SCAN": {"on_each_member's_sign": {"agree": 4, "disagree": 0}, "on_each_pair's_order": {"agree": 6, "disagree": 0}, "mean_difference": 0.0448, "mean_absolute_difference_as_percent_of_the_mean_size": 16.5, "mean_absolute_difference_in_changes_between_members_as_percent_of_their_mean_size": 24.6}, "RPBE against r²SCAN": {"on_each_member's_sign": {"agree": 4, "disagree": 0}, "on_each_pair's_order": {"agree": 6, "disagree": 0}, "mean_difference": 0.026, "mean_absolute_difference_as_percent_of_the_mean_size": 9.6, "mean_absolute_difference_in_changes_between_members_as_percent_of_their_mean_size": 23.1}}}, {"quantity": "the adsorption energy over half a molecule, in eV", "methods_and_checks": [{"for": ["0.68 nm, of Mo3FSi6", "1.13 nm, of Mo5FSi10", "1.81 nm, of Mo8FSi16"], "about": "Plane-wave DFT in VASP, for perfect, free-standing cuts through the crystal, relaxed in r²SCAN, and scaled to each other method's lattice. The cover has one atom in each repeat of the bare film, or 5.6 per nm². It's perfectly ordered, so it changes the bands but scatters nothing. Its atoms lie 4.5 Å apart, in rows that are 3.9 Å apart and run at 0° to [1-1-1] and 60° to [1-10]. Sizes are nominal. The ballistic conductance counts the open channels at 300 K, and isn't a resistivity. It hasn't been checked against measurements."}, {"for": ["2.94 nm, of Mo13FSi26"], "about": "Plane-wave DFT in VASP, for perfect, free-standing cuts through the crystal, relaxed in r²SCAN, and scaled to each other method's lattice. The cover has one atom in each repeat of the bare film, or 5.6 per nm². It's perfectly ordered, so it changes the bands but scatters nothing. Its atoms lie 4.5 Å apart, in rows that are 3.9 Å apart and run at 60° to [1-1-1] and 60° to [1-10]. Sizes are nominal. The ballistic conductance counts the open channels at 300 K, and isn't a resistivity. It hasn't been checked against measurements."}], "members": [{"member": "0.68 nm, of Mo3FSi6", "r²SCAN": -3.71, "PBEsol": -3.56, "RPBE": -3.39}, {"member": "1.13 nm, of Mo5FSi10", "r²SCAN": -3.75, "PBEsol": -3.6, "RPBE": -3.43}, {"member": "1.81 nm, of Mo8FSi16", "r²SCAN": -3.76, "PBEsol": -3.61, "RPBE": -3.44}, {"member": "2.94 nm, of Mo13FSi26", "r²SCAN": -3.76, "PBEsol": -3.61, "RPBE": -3.44}], "agreement": {"margin": 0.03, "all methods": {"on_each_member's_sign": {"agree": 4, "disagree": 0}, "on_each_pair's_order": {"agree": 3, "disagree": 0, "too_close_to_tell": 3}}, "PBEsol against r²SCAN": {"on_each_member's_sign": {"agree": 4, "disagree": 0}, "on_each_pair's_order": {"agree": 3, "disagree": 0, "too_close_to_tell": 3}, "mean_difference": 0.15, "mean_absolute_difference_as_percent_of_the_mean_size": 4.0, "mean_absolute_difference_in_changes_between_members_as_percent_of_their_mean_size": null}, "RPBE against r²SCAN": {"on_each_member's_sign": {"agree": 4, "disagree": 0}, "on_each_pair's_order": {"agree": 3, "disagree": 0, "too_close_to_tell": 3}, "mean_difference": 0.32, "mean_absolute_difference_as_percent_of_the_mean_size": 8.5, "mean_absolute_difference_in_changes_between_members_as_percent_of_their_mean_size": null}}}]}